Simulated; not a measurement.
{"formula": "FrMgBr3", "space_group": "P6_3/mmc", "property": "Bader charges", "method": {"name": "r²SCAN+rVV10, with Bader's analysis of the density", "program": "our DFT code", "known_error": "In our tests on over 100 crystals, our DFT code's and VASP's mean charges of an element differed by 0.01 e in the median, and by about 0.3 e at most, in perchlorates, where our DFT code's match a calculation with all the electrons."}, "notes": ["A Bader charge is not an oxidation state: in a salt it's usually smaller, and in an alloy it also counts how the atoms share the space.", "Our own script averages the atoms' charges, and gives any maximum of the density on a bond between two like atoms of a non-metal or metalloid to those atoms.", "The values leave out spin–orbit coupling.", "The remaining notes are on the crystal's structure and ground state.", "Nearly all the compounds of Fr from which the hull is built are copies of like elements' compounds, so a missing competing phase is likelier than usual.", "The gap of a halide in r²SCAN+rVV10 is typically 25 to 35% too narrow, by our tests."], "structure": {"cell": {"a": 7.637, "c": 6.469}, "sites": [["Fr", "2c", "1/3", "2/3", 0.25], ["Mg", "2a", 0, 0, 0], ["Br", "6h", 0.8396, 0.6792, 0.25]], "relaxed_in": "r²SCAN+rVV10", "starting_structure": "a guess, made by putting other elements into another crystal's structure, with its cell estimated from like compounds, by learned potentials and a fit to DFT's volumes"}, "values": {"mean_charges_e": {"Fr": 0.87, "Mg": 1.71, "Br": -0.86}, "mean_basin_volumes_Å3": {"Fr": 42.4, "Mg": 5.8, "Br": 38.4}}, "ground_state": {"method": "r²SCAN+rVV10", "program": "our DFT code", "energy_above_hull_meV_per_atom": 0, "magnetic_order": "none"}, "run_times": {"this_property": ["Our DFT code, r²SCAN+rVV10 single point with Bader charges (10 atoms, 150 k-points): 44 s on 4 vCPUs (Intel Xeon)."]}}